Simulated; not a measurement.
{"formula": "Ba2YCu5S6", "space_group": "C2/m", "property": "orbital make-up of the electronic states", "method": {"name": "r²SCAN, with Löwdin's projections of the states", "program": "our DFT code", "known_error": "In our tests on 61 crystals, our DFT code and VASP agreed within 0.05 eV on a centre and 1 point on a share nine times in ten, but another choice of orbitals often changes a share by 10 to 60% of itself, and typically moves a centre by 0.1 eV, or by 0.3 for an early metal's d and 0.7 for a metal's p."}, "notes": ["Our DFT code projects the states on free atoms' orbitals, made orthogonal by Löwdin's method, and our own script averages over energy, so counts and shares are approximate.", "A shell's centre is the mean energy of the middle 80% of its filled states, over all its element's atoms, and its marks are the means around their 10% and 90% points. Its count includes its share of the bonds, so a formally empty shell has one too.", "Energies are from the valence-band top, and states are counted down to −12 eV, or −17 for Ba 5p, Y 4d and S 3p. A shell may have gaps between its marks, so its centre is a mean and needn't be a level. Weight in a distant band can pull a mark far out, and the centre too.", "The shares of the highest filled and the lowest empty state are means over any states that are degenerate with them. Those within 0.3 eV can differ, since a flatter band nearby can outweigh that state.", "The rest of the states lies in shells that aren't named, such as most elements' outer s, or in no orbital, as between the atoms. Most metals' empty p shells aren't projected on, so their neighbours' counts and shares take in part of that weight.", "The empty d shell of Ba is projected on for the shares, and not for the counts.", "The d shells of Ba and Y are wide enough to take in part of the neighbours' states, so their weight in the filled states can be too high.", "These states are calculated without spin–orbit coupling, which would split Ba 5p.", "The remaining notes are on the crystal's structure and ground state.", "r²SCAN puts Cu's and Ag's filled d levels too high, so such a compound's gap is typically 0.6 to 1.1 eV too narrow, and can close."], "structure": {"cell": {"a": 13.781, "b": 4.022, "c": 10.189, "beta": 91.82}, "sites": [["Ba", "4i", 0.2597, 0, 0.7712], ["Y", "2a", 0, 0, 0], ["Cu", "2d", 0, 0.5, 0.5], ["Cu", "4i", 0.114, 0, 0.4717], ["Cu", "4i", 0.4697, 0, 0.2486], ["S", "4i", 0.0633, 0, 0.2559], ["S", "4i", 0.3498, 0, 0.427], ["S", "4i", 0.3708, 0, 0.0586]], "relaxed_in": "r²SCAN", "starting_structure": "a guess, made by putting other elements into another crystal's structure, and relaxing or resizing it with learned potentials"}, "values": {"filled_shells": {"Ba 5p": {"electrons_per_atom": 6.0, "centre_eV": -13.28, "lower_mark_eV": -14.3, "upper_mark_eV": -12.4}, "Y 4d": {"electrons_per_atom": 1.9, "centre_eV": null, "lower_mark_eV": null, "upper_mark_eV": -1.4}, "Cu 3d": {"electrons_per_atom": 9.8, "centre_eV": -2.19, "lower_mark_eV": -4.0, "upper_mark_eV": -1.0}, "S 3p": {"electrons_per_atom": 5.1, "centre_eV": -3.63, "lower_mark_eV": -5.5, "upper_mark_eV": -1.0}}, "shares_within_0.3_eV_of_the_valence_band_top_percent": {"Cu 3d": 51, "S 3p": 43, "Ba 5d": 1, "Y 4d": 1, "the rest": 3}, "shares_within_0.3_eV_of_the_conduction_band_bottom_percent": {"Y 4d": 42, "Ba 5d": 34, "S 3p": 8, "Cu 3d": 5, "the rest": 11}, "shares_of_the_highest_filled_state_percent": {"S 3p": 49, "Cu 3d": 48, "Ba 5d": 1, "the rest": 2}, "shares_of_the_lowest_empty_state_percent": {"Y 4d": 45, "Ba 5d": 35, "S 3p": 6, "Cu 3d": 4, "the rest": 9}}, "ground_state": {"method": "r²SCAN", "program": "our DFT code", "energy_above_hull_meV_per_atom": 5, "magnetic_order": "none"}, "notes_on_the_results": {"notes": ["Part of Y 4d lies far down, among the s bands, which pull its lower mark down to −12.8 eV, and can pull its centre too, which comes out at −4.39 eV, so neither is given as a value.", "The highest energy at which Ba 5p holds most of the states is −12.63 eV, with no empty range between that and the next filled states."]}, "run_times": {"this_property": ["Our DFT code, r²SCAN single point with density of states, 2 runs (14 atoms, 147 k-points, 1,176-point k-mesh for the density of states): 48 to 57 s each on 16 vCPUs (AMD EPYC).", "Of these, the runs added for the analysis of the shells (methods run: r²SCAN) used 13 vCPU-minutes.", "Of these, the runs added for the analysis of the band edges (methods run: r²SCAN) used 15 vCPU-minutes.", "A calculation may also rest on runs that weren't added for it."]}}